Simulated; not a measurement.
{"formula": "MnSi3P3", "space_group": "P2_1", "property": "Bader charges", "method": {"name": "r²SCAN, with Bader's analysis of the density", "program": "our DFT code", "known_error": "In our tests on over 100 crystals, our DFT code's and VASP's mean charges of an element differed by 0.01 e in the median, and by about 0.3 e at most, in perchlorates, where our DFT code's match a calculation with all the electrons."}, "notes": ["Sites are numbered by element in the order of the structure's list, and are given only where an element's atoms differ by 0.05 e or more.", "A Bader charge is not an oxidation state: in a salt it's usually smaller, and in an alloy it also counts how the atoms share the space.", "Our own script averages the atoms' charges, and gives any maximum of the density on a bond between two like atoms of a non-metal or metalloid to those atoms.", "Electrons between the atoms, as in an electride, count as an atom's unless the density has a maximum there.", "The remaining notes are on the crystal's structure and ground state.", "r²SCAN can give a metal moments that are too large, or that the real one lacks, and can choose the wrong order."], "caution": "The crystal's structure or ground state is in some doubt; see the notes after the results.", "values": {"mean_charges_e": {"Mn": 0.51, "Si": 1.27, "P": -1.44}, "charges_of_unlike_sites_e": {"Mn1": 0.57, "Mn2": 0.45, "Si1": 1.98, "Si2": 0.67, "Si3": 1.14, "Si4": 1.25, "Si5": 1.26, "Si6": 1.29, "P1": -1.41, "P2": -1.43, "P3": -1.48, "P4": -1.43, "P5": -1.25, "P6": -1.63}, "mean_basin_volumes_Å3": {"Mn": 11.6, "Si": 12.0, "P": 22.4}}, "structure": {"cell": {"a": 6.053, "b": 5.821, "c": 13.038, "beta": 90.05}, "sites": [["Mn", "2a", 0.0015, 0, 0.1258], ["Mn", "2a", 0.4789, 0.5599, 0.3884], ["Si", "2a", 0.0634, 0.0221, 0.4314], ["Si", "2a", 0.0994, 0.8774, 0.9532], ["Si", "2a", 0.1715, -0.0014, 0.6796], ["Si", "2a", 0.3622, 0.4506, 0.9282], ["Si", "2a", 0.3718, 0.4662, 0.2183], ["Si", "2a", 0.4667, 0.4347, 0.6732], ["P", "2a", 0.0229, 0.6094, 0.1761], ["P", "2a", 0.1184, 0.6346, 0.4264], ["P", "2a", 0.1293, 0.6062, 0.7106], ["P", "2a", 0.3622, 0.0754, 0.1816], ["P", "2a", 0.404, 0.1836, 0.4459], ["P", "2a", 0.4466, 0.0577, 0.9291]], "relaxed_in": "r²SCAN", "starting_structure": "a guess, made by putting other elements into another crystal's structure, and relaxing or resizing it with learned potentials"}, "ground_state": {"method": "r²SCAN", "program": "our DFT code", "energy_above_hull_meV_per_atom": 83, "magnetic_order": "ferromagnetic", "kind_of_order_is_decided_in_this_method": false}, "notes_on_the_results": {"notes": ["The remaining notes are on the crystal's structure and ground state.", "The magnetic order is undecided, since the lowest states are too close to rank with confidence."]}, "run_times": {"this_property": ["Our DFT code, r²SCAN single point with Bader charges (28 atoms, 224 k-points, spin-polarised): 3.7 min on 16 vCPUs (AMD EPYC)."]}}